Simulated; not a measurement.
{"material": "I4/mmm Ca₄As₂O(001) on I-4 BPO₄(100)", "family": "junctions of semiconductors and insulators", "design": {"substrate": "BPO4", "film": "Ca4As2O", "fit": 1}, "method": "One abrupt interface between two stoichiometric slabs in vacuum, at 0 K, with the film strained to the substrate. Indices are on the axes of each space group's standard setting. Each crystal was relaxed beforehand in r²SCAN+rVV10 in VASP. The learned potential PET-MAD ranked its faces and endings, and with D3 chose the arrangement, and but for magnetic metals and some other magnets set the film's thinning and inner displacements and each slab's far face, which DFT holds as they are. r²SCAN+rVV10 in our DFT code (PAW, 480 eV, dipole correction) relaxed up to 6 Å on each side of the interface, and the same atoms of each slab alone, for up to three pairs of endings. The values are those of the pair with the highest work of separation less the cost of its two cuts, which is the potential's less what the bare slabs gain in DFT. Band edges are those of the unstrained bulk crystals in HSE06, plus any spin–orbit shift from r²SCAN in VASP, lined up by the atoms' potentials in each slab's middle, and followed to the interface along any field there.", "check_against_measurements": {"summary": "The valence offsets were compared with published measurements on 103 pairs, whatever face was measured, and the conduction offsets on 40, many of them derived from measured gaps. They were 0.91 and 0.93 eV off (root mean square). Half of the valence offsets were within 0.38 eV, but 19 missed by over 1 eV, and the worst by 3.9 eV. Sorted afterwards, those with a face that is said to be made neutral by a partly filled plane, or with a warning of a field, did no better than predicting no change, and those with a gap of over 6 eV were about 1.2 eV off. The work and the dipole are unchecked. About a fifth of the library was added after this comparison: most of its magnets, ordered alloys and semimetals, every crystal of over 24 atoms, and those with Pr, Nd or a noble gas.", "properties": {"valence offset": {"bar": "missed, with a mean error in a change of 0.92 eV, against a bar of 0.35 and 1.76 for predicting no change", "least_change_taken_as_resolved": "0.95 eV"}, "conduction offset": {"bar": "missed, with a mean error in a change of 0.70 eV, against a bar of 0.35 and 1.42 for predicting no change", "least_change_taken_as_resolved": "0.95 eV"}}}, "known_limit": "Our DFT code often warns that a k-mesh, which is shifted off Γ, lacks the crystal's symmetry. For 107 bulk crystals with that warning, the HSE06 gaps were within 0.1 eV of VASP's. Its effect on the slabs is untested.", "warnings": ["Nothing tests how far the two crystals would react in time, or whether this interface could be grown. Other faces, endings or oxygen contents can give very different values."], "caution": "Some of these results are doubtful; see the notes after them.", "substrate": {"formula": "BPO4", "space_group": "I-4", "lattice_lengths_A": [4.308, 4.308, 6.648], "face": "(100)", "cells_in_the_ending": 1, "outer_planes_before_relaxing": "O, O at 0.5 Å, BP at 1.1 Å, O at 1.7 Å (the cut goes through a plane of O₂, and leaves it partly filled, with O)", "on_the_relaxed_bare_face": "each element's outermost atom lies at a depth of 0.0 Å for O, 1.0 Å for P and 1.5 Å for B", "hse06_gap_eV": 9.64, "r2scan_rvv10_gap_without_spin_orbit_coupling_eV": 8.28, "spin_orbit_coupling_included": false, "bare_ionisation_energy_eV": 11.68, "bare_electron_affinity_eV": 2.04}, "film": {"formula": "Ca4As2O", "space_group": "I4/mmm", "lattice_lengths_A": [4.53, 4.53, 15.358], "face": "(001)", "cells_in_the_ending": 1, "outer_planes_before_relaxing": "Ca, As at 0.5 Å, Ca₂O at 2.6 Å", "on_the_relaxed_bare_face": "each element's outermost atom lies at a depth of 0.0 Å for Ca, 0.4 Å for As and 2.5 Å for O", "note": "The lattice lengths are the unstrained crystal's, and the bare levels the strained film's.", "hse06_gap_eV": 1.86, "r2scan_rvv10_gap_without_spin_orbit_coupling_eV": 1.55, "spin_orbit_coupling_included": true, "bare_ionisation_energy_eV": 3.62, "bare_electron_affinity_eV": 1.76}, "fit": "3 cells of Ca₄As₂O(001) on 2 of BPO₄(100), with [010] along [010], in 57.3 Å² and 171 atoms; the film is strained by −2.2% and −4.9% in the plane and +1.8% along its normal", "values": {"valence_offset_eV": 8.54, "conduction_offset_eV": 0.76, "work_of_separation_J_per_m2": 0.34, "shortest_distance_across_A": 2.45, "interface_dipole_eV": 0.48, "alignment": "staggered (type II), with the lower conduction edge in BPO₄ and the higher valence edge in Ca₄As₂O"}, "standard_errors": {}, "definitions": {"valence_offset_eV": "The film's valence edge less the substrate's.", "conduction_offset_eV": "The film's conduction edge less the substrate's.", "work_of_separation_J_per_m2": "The energy to part the interface into two relaxed slabs, with the film still strained.", "shortest_distance_across_A": "The shortest distance between an atom of the substrate and one of the film.", "interface_dipole_eV": "How far joining raises the film's levels against the substrate's, from where a common vacuum level puts them."}, "search": ["the learned potential PET-MAD, with D3's dispersion, relaxed 32 placings, and has a work of separation of 0.97 J/m² for this one", "BPO₄ ends, before relaxing and in one cell of its face, in O, O at 0.5 Å, BP at 1.1 Å, O at 1.7 Å (the cut goes through a plane of O₂, and leaves it partly filled, with O)", "Ca₄As₂O ends, before relaxing and in one cell of its face, in Ca, As at 0.5 Å, Ca₂O at 2.6 Å"], "other_endings": [], "bonding": "shortest distance across 2.45 Å (Ca–O, the film's atom first); contacts within 1.17 times their covalent radii and 0.7 Å of both atoms' shortest: Ca–O 3.5 per nm² at 2.45–2.55 Å", "structure": {"cell_A": [[4.308, 0.0, 0.0], [0.0, 13.297, 0.0], [0.0, 0.0, 57.6]], "symbols": "O O B P O O O O B P O O O O B P O O O O B P O O O O B P O O O O B P O O O O B P O O O O B P O O O O B P O O O O B P O O O O B P O O O O B P O O O O B P O O O O B P O O O O B P O O O O B P O O O O B P O O O O B P O O Ca As Ca Ca O As Ca Ca As Ca Ca O As Ca Ca As Ca Ca O As Ca Ca As Ca Ca O As Ca Ca As Ca Ca O As Ca Ca As Ca Ca O As Ca Ca As Ca Ca O As Ca Ca As Ca Ca O As Ca Ca As Ca Ca O As Ca", "substrate_atoms": 108, "positions_from_the_learned_potential_A": [[2.77, 2.58, 7.22], [0.93, 0.88, 7.82], [0.09, 0.28, 8.71], [2.16, 1.77, 8.25], [3.11, 0.65, 8.92], [0.59, 5.86, 9.44], [1.56, 2.47, 9.52], [3.19, 4.14, 9.93], [2.15, 3.3, 10.53], [4.29, 4.97, 10.57], [1.11, 4.14, 11.15], [2.77, 2.51, 11.6], [3.69, 5.83, 11.68], [1.04, 0.82, 12.1], [4.31, 0.0, 12.73], [2.15, 1.67, 12.72], [3.27, 0.82, 13.34], [0.62, 5.83, 13.77], [1.53, 2.51, 13.84], [3.2, 4.14, 14.26], [2.15, 3.32, 14.88], [0.0, 4.99, 14.88], [1.11, 4.14, 15.5], [2.77, 2.51, 15.92], [3.69, 5.83, 15.99], [1.04, 0.82, 16.41], [0.0, 0.0, 17.03], [2.15, 1.66, 17.03], [3.27, 0.82, 17.65], [0.62, 5.83, 18.08], [1.53, 2.51, 18.15], [3.2, 4.14, 18.57], [2.15, 3.32, 19.19], [0.0, 4.99, 19.19], [1.11, 4.14, 19.81], [2.77, 2.51, 20.23], [3.69, 5.83, 20.3], [1.04, 0.82, 20.72], [4.3, 0.0, 21.31], [2.16, 1.65, 21.33], [3.27, 0.81, 21.97], [0.65, 5.82, 22.36], [1.54, 2.47, 22.48], [3.22, 4.09, 22.85], [2.17, 3.29, 23.48], [0.05, 4.92, 23.42], [1.15, 4.12, 24.11], [2.79, 2.5, 24.55], [3.72, 5.77, 24.58], [1.19, 0.7, 25.14], [4.22, 0.29, 25.32], [2.18, 1.79, 25.77], [3.39, 0.9, 26.24], [1.59, 2.59, 26.84], [2.77, 9.22, 7.22], [0.93, 7.53, 7.82], [0.09, 6.93, 8.71], [2.16, 8.42, 8.25], [3.11, 7.3, 8.92], [0.59, 12.5, 9.44], [1.56, 9.12, 9.52], [3.19, 10.79, 9.93], [2.15, 9.95, 10.53], [4.29, 11.62, 10.57], [1.11, 10.79, 11.15], [2.77, 9.15, 11.6], [3.69, 12.48, 11.68], [1.04, 7.46, 12.1], [4.31, 6.65, 12.73], [2.15, 8.31, 12.72], [3.27, 7.47, 13.34], [0.62, 12.48, 13.77], [1.53, 9.15, 13.84], [3.2, 10.79, 14.26], [2.15, 9.97, 14.88], [0.0, 11.63, 14.88], [1.11, 10.79, 15.5], [2.77, 9.15, 15.92], [3.69, 12.48, 15.99], [1.04, 7.47, 16.41], [0.0, 6.65, 17.03], [2.15, 8.31, 17.03], [3.27, 7.47, 17.65], [0.62, 12.48, 18.08], [1.53, 9.15, 18.15], [3.2, 10.79, 18.57], [2.15, 9.97, 19.19], [0.0, 11.63, 19.19], [1.11, 10.79, 19.81], [2.77, 9.15, 20.23], [3.69, 12.48, 20.3], [1.04, 7.47, 20.72], [4.3, 6.65, 21.3], [2.16, 8.31, 21.34], [3.27, 7.46, 21.98], [0.63, 12.47, 22.39], [1.54, 9.13, 22.5], [3.17, 10.79, 22.94], [2.12, 9.95, 23.53], [0.01, 11.62, 23.48], [1.09, 10.78, 24.16], [2.72, 9.15, 24.63], [3.72, 12.52, 24.62], [1.26, 7.18, 25.04], [4.28, 6.8, 25.27], [2.19, 8.26, 25.76], [3.47, 7.45, 26.17], [1.56, 8.83, 26.95], [1.53, 7.86, 50.38], [3.69, 5.63, 49.95], [3.69, 7.85, 47.78], [1.53, 5.64, 47.8], [1.53, 7.85, 47.87], [3.69, 5.64, 45.62], [1.53, 7.85, 45.09], [3.69, 5.64, 42.65], [1.53, 7.85, 42.12], [1.53, 5.64, 39.96], [3.69, 7.85, 39.96], [3.69, 5.64, 39.96], [1.53, 3.42, 37.8], [3.69, 5.64, 37.27], [1.53, 7.85, 34.83], [3.69, 5.64, 34.3], [3.69, 7.81, 32.06], [1.53, 5.63, 32.11], [1.53, 7.84, 32.44], [3.69, 5.63, 29.87], [1.52, 3.31, 29.05], [1.53, 3.42, 50.38], [3.69, 1.2, 49.95], [3.69, 3.42, 47.78], [1.53, 1.2, 47.8], [1.53, 3.42, 47.87], [3.69, 1.2, 45.62], [1.53, 3.42, 45.09], [3.69, 1.2, 42.65], [1.53, 3.42, 42.12], [1.53, 1.2, 39.96], [3.69, 3.42, 39.96], [3.69, 1.2, 39.96], [1.53, 12.29, 37.8], [3.69, 1.2, 37.27], [1.53, 3.42, 34.83], [3.69, 1.2, 34.3], [3.69, 3.45, 32.06], [1.53, 1.25, 32.14], [1.53, 3.43, 32.45], [3.69, 1.22, 29.99], [1.55, 12.26, 29.61], [1.53, 12.29, 50.38], [3.69, 10.07, 49.95], [3.69, 12.28, 47.78], [1.53, 10.07, 47.8], [1.53, 12.28, 47.87], [3.69, 10.07, 45.62], [1.53, 12.28, 45.09], [3.69, 10.07, 42.65], [1.53, 12.29, 42.12], [1.53, 10.07, 39.96], [3.69, 12.29, 39.96], [3.69, 10.07, 39.96], [1.53, 7.85, 37.8], [3.69, 10.07, 37.27], [1.53, 12.28, 34.83], [3.69, 10.07, 34.3], [3.69, 12.29, 32.2], [1.53, 10.03, 32.17], [1.54, 12.28, 32.03], [3.69, 10.06, 30.02], [1.51, 8.02, 29.12]], "relaxed_positions_A": [[2.77, 2.58, 7.22], [0.93, 0.88, 7.82], [0.09, 0.28, 8.71], [2.16, 1.77, 8.25], [3.11, 0.65, 8.92], [0.59, 5.86, 9.44], [1.56, 2.47, 9.52], [3.19, 4.14, 9.93], [2.15, 3.3, 10.53], [4.29, 4.97, 10.57], [1.11, 4.14, 11.15], [2.77, 2.51, 11.6], [3.69, 5.83, 11.68], [1.04, 0.82, 12.1], [4.31, 0.0, 12.73], [2.15, 1.67, 12.72], [3.27, 0.82, 13.34], [0.62, 5.83, 13.77], [1.53, 2.51, 13.84], [3.2, 4.14, 14.26], [2.15, 3.32, 14.88], [0.0, 4.99, 14.88], [1.11, 4.14, 15.5], [2.77, 2.51, 15.92], [3.69, 5.83, 15.99], [1.04, 0.82, 16.41], [0.0, 0.0, 17.03], [2.15, 1.66, 17.03], [3.27, 0.82, 17.65], [0.62, 5.83, 18.08], [1.53, 2.51, 18.15], [3.2, 4.14, 18.57], [2.15, 3.32, 19.19], [0.0, 4.99, 19.19], [1.11, 4.14, 19.81], [2.77, 2.51, 20.23], [3.69, 5.83, 20.3], [1.04, 0.82, 20.72], [4.31, -0.0, 21.34], [2.16, 1.66, 21.35], [3.27, 0.81, 21.97], [0.64, 5.83, 22.37], [1.53, 2.5, 22.46], [3.22, 4.11, 22.87], [2.18, 3.29, 23.52], [0.04, 4.95, 23.47], [1.15, 4.13, 24.11], [2.78, 2.47, 24.52], [3.73, 5.79, 24.61], [1.23, 0.67, 25.19], [4.25, 0.3, 25.4], [2.19, 1.8, 25.8], [3.41, 0.94, 26.26], [1.58, 2.68, 26.78], [2.77, 9.22, 7.22], [0.93, 7.53, 7.82], [0.09, 6.93, 8.71], [2.16, 8.42, 8.25], [3.11, 7.3, 8.92], [0.59, 12.5, 9.44], [1.56, 9.12, 9.52], [3.19, 10.79, 9.93], [2.15, 9.95, 10.53], [4.29, 11.62, 10.57], [1.11, 10.79, 11.15], [2.77, 9.15, 11.6], [3.69, 12.48, 11.68], [1.04, 7.46, 12.1], [4.31, 6.65, 12.73], [2.15, 8.31, 12.72], [3.27, 7.47, 13.34], [0.62, 12.48, 13.77], [1.53, 9.15, 13.84], [3.2, 10.79, 14.26], [2.15, 9.97, 14.88], [0.0, 11.63, 14.88], [1.11, 10.79, 15.5], [2.77, 9.15, 15.92], [3.69, 12.48, 15.99], [1.04, 7.47, 16.41], [0.0, 6.65, 17.03], [2.15, 8.31, 17.03], [3.27, 7.47, 17.65], [0.62, 12.48, 18.08], [1.53, 9.15, 18.15], [3.2, 10.79, 18.57], [2.15, 9.97, 19.19], [0.0, 11.63, 19.19], [1.11, 10.79, 19.81], [2.77, 9.15, 20.23], [3.69, 12.48, 20.3], [1.04, 7.47, 20.72], [4.31, 6.65, 21.34], [2.15, 8.32, 21.36], [3.27, 7.47, 21.97], [0.61, 12.47, 22.39], [1.54, 9.15, 22.48], [3.17, 10.8, 22.96], [2.14, 9.94, 23.58], [0.01, 11.63, 23.53], [1.1, 10.79, 24.17], [2.72, 9.12, 24.6], [3.74, 12.54, 24.65], [1.28, 7.16, 25.1], [4.3, 6.82, 25.36], [2.19, 8.29, 25.81], [3.49, 7.5, 26.2], [1.54, 8.94, 26.93], [1.52, 7.93, 50.2], [3.68, 5.71, 49.77], [3.68, 7.92, 47.6], [1.53, 5.71, 47.62], [1.52, 7.93, 47.68], [3.68, 5.71, 45.44], [1.53, 7.93, 44.9], [3.68, 5.71, 42.47], [1.53, 7.93, 41.94], [1.53, 5.71, 39.78], [3.68, 7.93, 39.78], [3.68, 5.71, 39.78], [1.53, 3.49, 37.62], [3.68, 5.71, 37.09], [1.53, 7.93, 34.65], [3.68, 5.71, 34.12], [3.68, 7.9, 31.94], [1.53, 5.69, 31.9], [1.52, 7.92, 31.81], [3.68, 5.67, 29.68], [1.52, 3.43, 29.11], [1.52, 3.5, 50.2], [3.68, 1.28, 49.77], [3.68, 3.49, 47.6], [1.53, 1.28, 47.62], [1.52, 3.49, 47.68], [3.68, 1.28, 45.44], [1.53, 3.49, 44.9], [3.68, 1.28, 42.47], [1.53, 3.49, 41.94], [1.53, 1.28, 39.78], [3.68, 3.49, 39.78], [3.68, 1.28, 39.78], [1.53, 12.36, 37.62], [3.68, 1.28, 37.09], [1.53, 3.49, 34.65], [3.68, 1.28, 34.12], [3.68, 3.5, 31.91], [1.53, 1.3, 31.98], [1.53, 3.5, 32.15], [3.68, 1.27, 29.8], [1.53, 12.34, 29.49], [1.52, 12.36, 50.2], [3.68, 10.14, 49.77], [3.68, 12.36, 47.6], [1.53, 10.14, 47.62], [1.52, 12.36, 47.68], [3.68, 10.14, 45.44], [1.53, 12.36, 44.9], [3.68, 10.14, 42.47], [1.53, 12.36, 41.94], [1.53, 10.14, 39.78], [3.68, 12.36, 39.78], [3.68, 10.14, 39.78], [1.53, 7.93, 37.62], [3.68, 10.14, 37.09], [1.53, 12.36, 34.65], [3.68, 10.14, 34.12], [3.68, 12.37, 32.03], [1.53, 10.14, 31.98], [1.53, 12.36, 31.9], [3.68, 10.19, 29.83], [1.5, 8.05, 29.31]], "largest_force_eV_per_A": 0.055}, "notes_on_the_results": {"warnings": ["BPO₄'s bare levels, and so the dipole, are those of its partly filled plane, and may be far from a real surface's. So may the line-up, where the crystals hardly bond.", "In the slab of Ca₄As₂O, the elements' potentials have shifted from the bulk's by amounts that differ by 0.26 eV, and their mean places its edges."]}, "run_times": ["structure search with the learned potential PET-MAD and D3 (171 atoms): 400 s on 16 vCPUs (AMD EPYC).", "r²SCAN+rVV10 potentials and edges of a bulk crystal in our DFT code, 2 runs (6 to 7 atoms): 5 to 7 s each on 16 vCPUs (AMD EPYC).", "HSE06 band edges of a bulk crystal in our DFT code, 2 runs (6 to 7 atoms): 7 to 9 s each on 16 vCPUs (AMD EPYC).", "r²SCAN+rVV10 relaxation of a slab in our DFT code, 3 runs (63 to 171 atoms): 104 to 1,401 s each on 16 vCPUs (Intel Xeon).", "r²SCAN+rVV10 single point of a slab in our DFT code, 3 runs (63 to 171 atoms): 85 to 259 s each on 16 vCPUs (Intel Xeon)."]}